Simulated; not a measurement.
{"material": "R-3m Y₂C(0001) on P-31m SrSb₂O₆(11-20)", "family": "metals on semiconductors and insulators", "design": {"substrate": "SrSb2O6", "film": "Y2C", "fit": 1}, "method": "One abrupt interface between two stoichiometric slabs in vacuum, at 0 K, with the film strained to the substrate. Indices are on the axes of each space group's standard setting. Each crystal was relaxed beforehand in r²SCAN+rVV10 in VASP. The learned potential PET-MAD ranked its faces and endings, and with D3 chose the arrangement, and but for magnetic metals and some other magnets set the film's thinning and inner displacements and each slab's far face, which DFT holds as they are. r²SCAN+rVV10 in our DFT code (PAW, 480 eV, dipole correction) relaxed up to 6 Å on each side of the interface, and the same atoms of each slab alone, for up to three pairs of endings. The values are those of the pair with the highest work of separation less the cost of its two cuts, which is the potential's less what the bare slabs gain in DFT. Band edges are those of the unstrained bulk crystals in HSE06, plus any spin–orbit shift from r²SCAN in VASP, lined up by the atoms' potentials in each slab's middle, and followed to the interface along any field there.", "check_against_measurements": {"summary": "The barriers were compared with published measurements on 249 pairs, whatever face was measured and with a pair's two barriers related by its measured gap, and were 0.45 eV off for electrons and 0.53 for holes (root mean square), with the largest misses on wide gaps. Their differences between two substrates under one metal beat predicting none, though for electrons only narrowly without the gaps of over 5 eV, but those between two metals on one substrate didn't: they were 0.44 eV off against 0.38, though 70% of those measured at 0.2 eV or more had the right sign. The works were compared with those of 62 pairs, mostly from liquid drops on ceramics or glass and then raised by 28% (the median by which the solid metals' calculated surface energies exceed their liquids' measured surface tensions), and were 0.76 J/m² too high on average, most of all on nitrides, SiC and diamond, and their differences were worse than predicting none (1.04 against 0.54 J/m²). The dipole is unchecked. Where two metals' barriers were calculated to differ by 0.65 eV or more, the measured difference was typically a third of that, so a ranking of metals is the calculation's, and may not hold in real contacts. The 25 electron barriers that were calculated at 0.6 eV or less, with 1.5 eV or more for holes, were 0.5 eV too low on average. About a fifth of the library was added after this comparison: most of its magnets, ordered alloys and semimetals, every crystal of over 24 atoms, and those with Pr, Nd or a noble gas. Eleven electron barriers with those metals, seven of them Cr's, were then 0.77 eV off, or 0.43 without Cr on BN, which was 2.2 eV too low. Three more were stopped unfinished.", "properties": {"electron barrier": {"bar": "missed, with an error in a change of substrate of 0.63 eV, against a bar of 0.40 and 1.31 for predicting no change", "least_change_taken_as_resolved": "0.65 eV"}, "hole barrier": {"bar": "missed, with an error in a change of substrate of 0.80 eV, against a bar of 0.40 and 1.71 for predicting no change", "least_change_taken_as_resolved": "0.8 eV"}}, "failed": {"a barrier's change between two metals on one substrate": "an error of 0.44 eV, against a bar of 0.40 and 0.38 for predicting no change", "work of separation": "an error in a change of 1.04 J/m², against a bar of 0.45 and 0.54 for predicting no change"}}, "known_limit": "Against measurements of liquid metals on crystals with a gap, this method's works of separation did worse than predicting no change. They are those of ideal, clean faces, and can be many times the measured ones, above all on diamond, SiC and nitrides.", "warnings": ["Nothing tests how far the two crystals would react in time, or whether this interface could be grown. Other faces, endings or oxygen contents can give very different values."], "caution": "Some of these results are doubtful; see the notes after them.", "substrate": {"formula": "SrSb2O6", "space_group": "P-31m", "lattice_lengths_A": [5.286, 5.286, 5.347], "face": "(11-20)", "cells_in_the_ending": 1, "outer_planes_before_relaxing": "O₂, O at 0.3 Å, SrSb₂ at 1.0 Å, O at 1.6 Å", "on_the_relaxed_bare_face": "each element's outermost atom lies at a depth of 0.0 Å for O, 1.0 Å for Sr and 1.1 Å for Sb", "hse06_gap_eV": 4.86, "r2scan_rvv10_gap_without_spin_orbit_coupling_eV": 3.7, "spin_orbit_coupling_included": true, "bare_ionisation_energy_eV": 8.85, "bare_electron_affinity_eV": 4.0}, "film": {"formula": "Y2C", "space_group": "R-3m", "lattice_lengths_A": [3.61, 3.61, 18.305], "face": "(0001)", "cells_in_the_ending": 1, "outer_planes_before_relaxing": "Y, C at 1.3 Å, Y at 2.7 Å", "on_the_relaxed_bare_face": "each element's outermost atom lies at a depth of 0.0 Å for Y and 1.3 Å for C", "note": "The lattice lengths are the unstrained crystal's, and the bare levels the strained film's.", "bare_work_function_eV": 4.09}, "fit": "9 cells of Y₂C(0001) on 2 of SrSb₂O₆(11-20), with [11-20] along [1-101], in 97.9 Å² and 180 atoms; the film is strained by −1.2% and −2.4% in the plane and +1.5% along its normal", "values": {"electron_barrier_eV": 0.3, "hole_barrier_eV": 4.55, "work_of_separation_J_per_m2": 4.52, "shortest_distance_across_A": 2.17, "interface_dipole_eV": -0.21}, "standard_errors": {"electron_barrier_eV": 0.2, "hole_barrier_eV": 0.2, "interface_dipole_eV": 0.2}, "definitions": {"electron_barrier_eV": "The substrate's conduction edge less the Fermi level.", "hole_barrier_eV": "The Fermi level less the substrate's valence edge.", "work_of_separation_J_per_m2": "The energy to part the interface into two relaxed slabs, with the film still strained.", "shortest_distance_across_A": "The shortest distance between an atom of the substrate and one of the film.", "interface_dipole_eV": "How far joining raises the film's levels against the substrate's, from where a common vacuum level puts them.", "standard_errors": "Rough allowances for tied endings, a field in a slab, charge in r²SCAN's bands or a semimetal's gap on the k-mesh. They aren't statistical, and leave out the method's own error."}, "search": ["the learned potential PET-MAD, with D3's dispersion, relaxed 32 placings, and has a work of separation of 4.59 J/m² for this one", "SrSb₂O₆ ends, before relaxing and in one cell of its face, in O₂, O at 0.3 Å, SrSb₂ at 1.0 Å, O at 1.6 Å", "Y₂C ends, before relaxing and in one cell of its face, in Y, C at 1.3 Å, Y at 2.7 Å"], "other_endings": [], "bonding": "shortest distance across 2.17 Å (Y–O, the film's atom first); contacts within 1.17 times their covalent radii and 0.7 Å of both atoms' shortest: Y–O 18.4 per nm² at 2.17–2.33 Å", "structure": {"cell_A": [[5.347, 9.156, 0.0], [-5.347, 9.156, 0.0], [0.0, 0.0, 43.2]], "symbols": "O O O Sr Sb Sb O O O O O O Sr Sb Sb O O O O O O Sr Sb Sb O O O O O O Sr Sb Sb O O O O O O Sr Sb Sb O O O O O O Sr Sb Sb O O O O O O Sr Sb Sb O O O O O O Sr Sb Sb O O O O O O Sr Sb Sb O O O O O O Sr Sb Sb O O O O O O Sr Sb Sb O O O O O O Sr Sb Sb O O O O O O Sr Sb Sb O O O O O O Sr Sb Sb O O O Y C Y Y C Y Y C Y Y C Y Y C Y Y C Y Y C Y Y C Y Y C Y Y C Y Y C Y Y C Y Y C Y Y C Y Y C Y Y C Y Y C Y Y C Y", "substrate_atoms": 126, "positions_from_the_learned_potential_A": [[-3.76, 10.86, 7.1], [1.59, 7.45, 7.1], [1.15, 4.58, 7.68], [0.12, 9.15, 8.11], [2.3, 6.11, 8.16], [-3.04, 12.19, 8.16], [-1.77, 13.73, 8.43], [3.7, 7.31, 9.09], [-1.65, 11.0, 9.09], [1.46, 6.31, 9.92], [1.46, 2.85, 9.92], [1.57, 9.15, 10.13], [-0.13, 4.58, 10.68], [-2.67, 10.69, 10.79], [2.68, 7.62, 10.78], [3.81, 9.15, 11.39], [-1.56, 12.0, 11.78], [-1.56, 15.46, 11.78], [-3.78, 10.88, 12.44], [1.57, 7.43, 12.44], [1.57, 4.58, 12.78], [-0.0, 9.16, 13.43], [2.67, 6.1, 13.43], [-2.67, 12.21, 13.43], [-1.57, 13.73, 14.09], [3.78, 7.43, 14.43], [-1.57, 10.88, 14.43], [1.57, 6.3, 15.08], [1.57, 2.85, 15.08], [1.57, 9.16, 15.43], [-0.0, 4.58, 16.08], [-2.67, 10.68, 16.08], [2.67, 7.63, 16.08], [3.78, 9.16, 16.73], [-1.57, 12.01, 17.07], [-1.57, 15.46, 17.07], [-3.78, 10.88, 17.72], [1.57, 7.43, 17.72], [1.57, 4.58, 18.07], [0.0, 9.16, 18.72], [2.67, 6.1, 18.72], [-2.67, 12.21, 18.72], [-1.57, 13.73, 19.37], [3.8, 7.4, 19.81], [-1.55, 10.9, 19.79], [1.58, 6.26, 20.43], [1.59, 2.9, 20.43], [1.54, 9.16, 20.76], [-0.04, 4.58, 21.33], [-2.7, 10.68, 21.38], [2.64, 7.62, 21.39], [3.7, 9.17, 22.1], [-1.53, 11.88, 22.56], [-1.56, 15.6, 22.6], [-3.88, 10.9, 23.03], [1.44, 7.43, 23.03], [1.85, 4.61, 23.43], [5.29, 9.17, 23.88], [2.58, 6.28, 24.19], [-2.74, 12.08, 24.12], [-1.11, 13.88, 25.99], [0.7, 17.05, 25.97], [0.68, 10.72, 25.92], [1.59, 10.86, 7.1], [-3.76, 7.45, 7.1], [1.15, 13.73, 7.68], [-5.23, 9.15, 8.11], [-3.04, 6.11, 8.16], [2.3, 12.19, 8.16], [-1.77, 4.58, 8.43], [-1.65, 7.31, 9.09], [3.7, 11.0, 9.09], [1.46, 15.46, 9.92], [1.46, 12.01, 9.92], [-3.78, 9.15, 10.13], [-0.13, 13.73, 10.68], [2.68, 10.69, 10.79], [-2.67, 7.62, 10.78], [-1.53, 9.15, 11.39], [-1.56, 2.85, 11.78], [-1.56, 6.3, 11.78], [1.57, 10.88, 12.44], [-3.78, 7.43, 12.44], [1.57, 13.73, 12.78], [0.0, 18.31, 13.43], [-2.67, 6.1, 13.43], [2.67, 12.21, 13.43], [-1.57, 4.58, 14.09], [-1.57, 7.43, 14.43], [3.78, 10.88, 14.43], [1.57, 15.46, 15.08], [1.57, 12.01, 15.08], [-3.78, 9.16, 15.43], [-0.0, 13.73, 16.08], [2.67, 10.68, 16.08], [-2.67, 7.63, 16.08], [-1.57, 9.16, 16.73], [-1.57, 2.85, 17.07], [-1.57, 6.3, 17.07], [1.57, 10.88, 17.72], [-3.78, 7.43, 17.72], [1.57, 13.73, 18.07], [0.0, 18.31, 18.72], [-2.67, 6.1, 18.72], [2.67, 12.21, 18.72], [-1.57, 4.58, 19.37], [-1.55, 7.41, 19.8], [3.8, 10.91, 19.79], [1.56, 15.43, 20.4], [1.57, 12.05, 20.42], [-3.81, 9.16, 20.75], [-0.07, 13.76, 21.31], [2.65, 10.7, 21.38], [-2.72, 7.61, 21.37], [-1.67, 9.14, 22.13], [-1.59, 2.82, 22.53], [-1.64, 6.32, 22.52], [1.52, 10.84, 23.04], [-3.91, 7.44, 22.99], [1.53, 13.71, 23.36], [-0.03, 9.17, 23.88], [-2.89, 6.16, 24.06], [2.54, 12.14, 24.11], [0.74, 4.74, 26.1], [-1.0, 7.93, 25.93], [4.35, 10.64, 25.88], [-2.88, 6.76, 36.1], [2.47, 13.88, 34.78], [0.69, 14.89, 33.39], [2.51, 13.87, 29.7], [0.73, 14.92, 28.51], [-2.83, 6.98, 27.08], [-1.1, 9.81, 36.1], [-1.1, 7.77, 34.78], [-2.88, 8.79, 33.39], [-1.06, 7.78, 29.89], [-2.84, 8.81, 28.63], [-0.94, 9.78, 27.18], [0.69, 12.86, 36.1], [0.68, 10.83, 34.78], [-1.1, 11.84, 33.39], [0.75, 10.86, 29.86], [-1.03, 11.88, 28.59], [0.55, 12.77, 27.01], [-1.1, 3.71, 36.1], [4.25, 10.83, 34.78], [2.47, 11.84, 33.39], [4.26, 10.85, 29.86], [2.51, 11.81, 28.48], [-0.91, 3.61, 27.0], [0.69, 6.76, 36.1], [0.68, 4.72, 34.78], [-1.1, 5.74, 33.39], [0.68, 4.76, 29.86], [-1.08, 5.78, 28.52], [0.55, 6.7, 27.06], [2.47, 9.81, 36.1], [2.47, 7.77, 34.78], [0.69, 8.79, 33.39], [2.51, 7.79, 29.79], [0.7, 8.81, 28.61], [2.51, 9.93, 27.04], [-4.66, 9.81, 36.1], [0.68, 16.93, 34.78], [4.25, 8.79, 33.39], [0.73, 16.92, 29.88], [4.31, 8.8, 28.61], [-4.74, 9.77, 27.19], [-2.88, 12.86, 36.1], [-2.88, 10.83, 34.78], [0.69, 2.69, 33.39], [-2.84, 10.88, 29.83], [0.68, 2.71, 28.6], [-2.85, 13.05, 27.17], [-1.1, 15.92, 36.1], [-1.1, 13.88, 34.78], [2.47, 5.74, 33.39], [-1.03, 13.92, 29.86], [2.5, 5.74, 28.65], [-0.89, 15.85, 27.05]], "relaxed_positions_A": [[-3.76, 10.86, 7.1], [1.59, 7.45, 7.1], [1.15, 4.58, 7.68], [0.12, 9.15, 8.11], [2.3, 6.11, 8.16], [-3.04, 12.19, 8.16], [-1.77, 13.73, 8.43], [3.7, 7.31, 9.09], [-1.65, 11.0, 9.09], [1.46, 6.31, 9.92], [1.46, 2.85, 9.92], [1.57, 9.15, 10.13], [-0.13, 4.58, 10.68], [-2.67, 10.69, 10.79], [2.68, 7.62, 10.78], [3.81, 9.15, 11.39], [-1.56, 12.0, 11.78], [-1.56, 15.46, 11.78], [-3.78, 10.88, 12.44], [1.57, 7.43, 12.44], [1.57, 4.58, 12.78], [0.0, 9.16, 13.43], [2.67, 6.1, 13.43], [-2.67, 12.21, 13.43], [-1.57, 13.73, 14.09], [3.78, 7.43, 14.43], [-1.57, 10.88, 14.43], [1.57, 6.3, 15.08], [1.57, 2.85, 15.08], [1.57, 9.16, 15.43], [0.0, 4.58, 16.08], [-2.67, 10.68, 16.08], [2.67, 7.63, 16.08], [3.78, 9.16, 16.73], [-1.57, 12.01, 17.07], [-1.57, 15.46, 17.07], [-3.78, 10.88, 17.72], [1.57, 7.43, 17.72], [1.57, 4.58, 18.07], [0.0, 9.16, 18.72], [2.67, 6.1, 18.72], [-2.67, 12.21, 18.72], [-1.57, 13.73, 19.37], [3.78, 7.45, 19.72], [-1.57, 10.92, 19.76], [1.63, 6.25, 20.41], [1.52, 2.84, 20.34], [1.51, 9.06, 20.85], [-0.02, 4.6, 21.36], [-2.71, 10.74, 21.4], [2.75, 7.56, 21.42], [3.73, 9.17, 22.06], [-1.79, 12.19, 22.4], [-1.29, 15.59, 22.39], [-3.74, 10.69, 23.06], [1.69, 7.2, 23.07], [0.69, 4.1, 23.55], [5.38, 9.17, 23.87], [3.09, 6.16, 24.22], [-3.06, 12.4, 24.05], [-0.44, 14.24, 26.09], [1.26, 17.33, 25.97], [1.33, 11.14, 25.98], [1.59, 10.86, 7.1], [-3.76, 7.45, 7.1], [1.15, 13.73, 7.68], [-5.23, 9.15, 8.11], [-3.04, 6.11, 8.16], [2.3, 12.19, 8.16], [-1.77, 4.58, 8.43], [-1.65, 7.31, 9.09], [3.7, 11.0, 9.09], [1.46, 15.46, 9.92], [1.46, 12.01, 9.92], [-3.78, 9.15, 10.13], [-0.13, 13.73, 10.68], [2.68, 10.69, 10.79], [-2.67, 7.62, 10.78], [-1.53, 9.15, 11.39], [-1.56, 2.85, 11.78], [-1.56, 6.3, 11.78], [1.57, 10.88, 12.44], [-3.78, 7.43, 12.44], [1.57, 13.73, 12.78], [0.0, 18.31, 13.43], [-2.67, 6.1, 13.43], [2.67, 12.21, 13.43], [-1.57, 4.58, 14.09], [-1.57, 7.43, 14.43], [3.78, 10.88, 14.43], [1.57, 15.46, 15.08], [1.57, 12.01, 15.08], [-3.78, 9.16, 15.43], [0.0, 13.73, 16.08], [2.67, 10.68, 16.08], [-2.67, 7.63, 16.08], [-1.57, 9.16, 16.73], [-1.57, 2.85, 17.07], [-1.57, 6.3, 17.07], [1.57, 10.88, 17.72], [-3.78, 7.43, 17.72], [1.57, 13.73, 18.07], [0.0, 18.31, 18.72], [-2.67, 6.1, 18.72], [2.67, 12.21, 18.72], [-1.57, 4.58, 19.37], [-1.55, 7.42, 19.73], [3.72, 10.82, 19.69], [1.59, 15.44, 20.38], [1.51, 11.97, 20.33], [-3.78, 9.17, 20.69], [0.0, 13.68, 21.37], [2.62, 10.66, 21.34], [-2.69, 7.66, 21.34], [-1.57, 9.19, 21.99], [-1.62, 2.83, 22.27], [-1.52, 6.44, 22.45], [1.5, 10.91, 22.99], [-3.83, 7.42, 22.95], [1.7, 13.74, 23.39], [0.16, 8.95, 23.62], [-2.7, 6.2, 24.05], [2.76, 12.11, 24.05], [1.46, 5.17, 26.12], [-0.4, 8.23, 25.95], [4.95, 10.99, 25.97], [-2.21, 7.25, 36.01], [3.14, 14.37, 34.69], [1.36, 15.38, 33.29], [3.16, 14.24, 29.68], [1.37, 15.25, 28.55], [-2.2, 7.3, 27.02], [-0.42, 10.3, 36.01], [-0.43, 8.26, 34.69], [-2.21, 9.28, 33.29], [-0.43, 8.12, 29.85], [-2.2, 9.16, 28.57], [-0.28, 10.12, 27.15], [1.36, 13.35, 36.01], [1.36, 11.31, 34.69], [-0.42, 12.33, 33.29], [1.39, 11.22, 29.86], [-0.41, 12.2, 28.6], [1.21, 13.16, 27.04], [-0.42, 4.2, 36.01], [4.92, 11.31, 34.69], [3.14, 12.33, 33.29], [4.93, 11.22, 29.83], [3.15, 12.18, 28.53], [-0.24, 3.96, 26.89], [1.36, 7.25, 36.01], [1.36, 5.21, 34.69], [-0.42, 6.23, 33.29], [1.33, 5.09, 29.81], [-0.43, 6.12, 28.5], [1.22, 7.09, 27.09], [3.14, 10.3, 36.01], [3.14, 8.26, 34.69], [1.36, 9.28, 33.29], [3.14, 8.15, 29.81], [1.36, 9.16, 28.59], [3.15, 10.32, 27.09], [-3.99, 10.3, 36.01], [1.36, 17.42, 34.69], [4.92, 9.28, 33.29], [1.37, 17.28, 29.86], [4.92, 9.14, 28.61], [-4.11, 10.09, 27.13], [-2.21, 13.35, 36.01], [-2.21, 11.31, 34.69], [1.36, 3.18, 33.29], [-2.21, 11.2, 29.78], [1.36, 3.04, 28.54], [-2.18, 13.38, 27.14], [-0.42, 16.4, 36.01], [-0.43, 14.37, 34.69], [3.14, 6.23, 33.29], [-0.4, 14.26, 29.87], [3.15, 6.1, 28.65], [-0.3, 16.2, 27.1]], "largest_force_eV_per_A": 0.063}, "notes_on_the_results": {"warnings": ["The Fermi level has reached r²SCAN's own conduction band, whose carriers hold it back, so the barriers are less sure. The edges are read just behind the relaxed atoms.", "The joined cell has rearranged, moving an atom of O in SrSb₂O₆ by 3.4 Å, and another search could end elsewhere.", "The crystals have begun to react or mix, and the values include that. These atoms have lost at least half of their shortest bonds to their own crystal, and are bonded to the other: 1 Sb of SrSb₂O₆ (from O to Y) and 6 O of SrSb₂O₆ (from Sb to Y)."]}, "run_times": ["structure search with the learned potential PET-MAD and D3 (180 atoms): 549 s on 16 vCPUs (AMD EPYC).", "r²SCAN+rVV10 potentials and edges of a bulk crystal in our DFT code (9 atoms): 5 s on 16 vCPUs (AMD EPYC).", "HSE06 band edges of a bulk crystal in our DFT code (9 atoms): 9 s on 16 vCPUs (AMD EPYC).", "r²SCAN+rVV10 relaxation of a slab in our DFT code, 3 runs (126 to 180 atoms): 162 to 1,632 s each on 16 vCPUs (Intel Xeon).", "r²SCAN+rVV10 single point of a slab in our DFT code, 2 runs (126 to 180 atoms): 303 to 954 s each on 16 vCPUs (Intel Xeon).", "r²SCAN+rVV10 relaxation of a slab in our DFT code (54 atoms): 348 s on 16 vCPUs (Intel Xeon).", "r²SCAN+rVV10 single point of a slab in our DFT code (54 atoms): 294 s on 16 vCPUs (Intel Xeon)."]}